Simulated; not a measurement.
{"property": "local vibrational modes of a defect", "host": "wurtzite GaN", "formula": "GaN", "defect": "Fe on a site of Ga paired with an interstitial Be", "symbol": "Fe_Ga–Be_i", "charge": "+1", "space_group_of_the_host": "P6_3mc", "series": ["Local modes of an interstitial Be paired with another defect, in wurtzite GaN", "Local modes of Fe_Ga–Be_i in wurtzite GaN, by charge", "Local modes of Fe_Ga–Be_i(+1) across hosts"], "method": "Every value is calculated by DFT, and not measured, in the plane-wave PAW program VASP 6.6.1, and is in the meta-GGA r²SCAN unless it's under another method's name. The cell has 72 sites, on the lattice of r²SCAN in our DFT code, with one mean-value k-point, a cutoff of 500 eV and the PAW files Be, Fe_pv, Ga_d_GW and N_GW_new. Its charge has a uniform background, and its forces no correction for that. Each run began with a rough one in PBEsol, from neutral atoms, whose mismatch in charge can set off a BRMIX warning there. The form and spin that it starts from were the lowest at this charge in HSE06, in a search of many sites, shapes and spins in our DFT code, on an earlier build, in which this charge is stable for some Fermi levels. That leaves out states whose carrier spreads into the host's bands. Such a search misses a lower form in about 4% of cases. r²SCAN relaxed that start, and moved the light atom (Be#1) by ±0.02 Å along three axes. The other force constants began as the perfect supercell's in r²SCAN, with guessed springs for new bonds. Those that a local mode needs were then calculated, by further moves along it, until at least 95% of it lay along calculated moves. That analysis is by our own code. To compare methods, the screened hybrid HSE06 and the GGAs PBEsol and RPBE were each set to relax the defect in that cell, and to move it there along the highest of those modes, up to three (only the highest of a degenerate set), allowing for a small change in their shape. All keep that one lattice. Each method's own would change its values. There is no dispersion term, spin–orbit coupling, temperature or zero-point expansion of the lattice.", "lab_check": "For modes of heavier atoms, r²SCAN passed a check against 45 measured lines in semiconductors, with none in an oxide. It found no mode for one. Its harmonic values of the rest were 2.0% off on average and 9% at worst, and its changes between defects in one host were 8% off, with the right sign in 269 of the 270 that were over 3%. HSE06 was about 2% off, and PBEsol and RPBE 3 to 4% too low. Over both H and heavier atoms, 45 isotope shifts were 4.6% off. Most of the measured lines were read in abstracts, reviews and tables, and no mode in a gap of the host's bands was among them.", "known_error": "In 95 defects in oxides, nitrides and other crystals with wide gaps, a cell of about twice this size changed local modes by 0.5% on average and 2.6% at most, but for one that relaxed otherwise. A 2×2×2 k-mesh changed those of about 120 defects by 0.2% on average and 3% at most. Harder PAW files at 950 eV changed 115 defects' modes by 0.5% on average and 7% at most. Moving every atom changed three defects' by at most 0.2%. A mode near a band's edge can count as local in one cell and not in another, and one can be missed if it's weakly localised, above all in a gap, or if it lies mostly on a displaced neighbour. Under 1,000 cm⁻¹ HSE06's values, which come from its forces, are now and then rough. ", "definitions": "A local mode here lies outside the perfect crystal's phonon bands (over 1% above their top, or in a gap and 2.5% clear of them), and has at least 30% of its kinetic energy on the light atoms and their neighbours. The defect's other atoms may have modes of their own, which are given apart, and only where they were calculated and lie over 2% above the bands. The point group is that of the atoms within about 3 Å of the defect, to 0.05 Å. Modes that it makes degenerate are given as one, at their mean, since the cell's shape and its k-points can split them, and can lower the point group too. Wavenumbers are harmonic unless they're called anharmonic, and are for each element's commonest isotope. Whether a mode shows in infrared absorption or Raman scattering isn't calculated. A light atom's force constants and own wavenumbers are with every other atom held, along its three principal axes, and aren't lines of a spectrum. Its quartiles are those of the wavenumbers among which its kinetic energy along that axis is shared once all atoms move. Inside the host's bands these are rough, since they rest mostly on the perfect crystal's force constants, and are no sharp lines. A small v is a vacancy.", "structure_in_r²SCAN": {"shape": "One Be lies between the sites, with 3 N at 1.64 to 1.79 Å, 1 Fe at 2.22 Å and 3 Ga at 2.28 to 2.61 Å. One Fe lies 0.37 Å from a 4-fold site of Ga, with 4 N at 1.91 to 2.20 Å and 1 Be at 2.22 Å. Those two atoms are 2.22 Å apart.", "point_group": "Cs", "atoms_Å": {"Be#1": "0.000 0.000 0.000", "N#2": "-1.324 -0.963 0.092", "N#3": "0.175 1.631 0.093", "N#4": "1.548 -0.891 0.122", "Fe#5": "-1.725 1.002 0.985", "Ga#6": "0.119 -2.102 0.862", "Ga#7": "1.882 0.953 0.862", "Ga#8": "-1.486 -1.004 -1.902"}, "largest_force_left_eV/Å": 0.003}, "electrons_in_r²SCAN": {"net_spin_μB": 4, "moments_in_the_atoms'_spheres_μB": {"N#2": 0.05, "N#3": 0.05, "Fe#5": 3.38}, "least_gap_within_one_spin_at_the_k_point_eV": 1.69, "energies_of_other_net_spins_above_it_unrelaxed_eV": {"2 μB": 1.15, "6 μB": 2.38}}, "top_of_the_host's_phonon_bands_in_r²SCAN": "742 cm⁻¹, from the force constants of a perfect cell of 156 sites. Those lack the long-range field of the longest longitudinal optical waves, which may lie higher, or in a gap. Without that field a gap among the optical bands can also close, and a mode in it then isn't listed.", "local_modes": [{"r²SCAN_wavenumber_cm⁻¹": 916, "degeneracy": 1, "lies": "23% above the host's phonon bands", "shares_of_its_kinetic_energy": {"Be#1": 0.69, "N#2": 0.14, "N#3": 0.13}, "moves_for_a_longest_of_1": {"Be#1": "0.51 0.86 0.00", "N#2": "-0.30 -0.20 0.03", "N#3": "-0.03 -0.34 -0.03"}, "changes_of_bonds_with_those_moves": {"Be#1–N#2": 1.28, "Be#1–N#3": -1.25, "Be#1–Ga#6": 0.8, "Be#1–Ga#7": -0.81, "Be#1–Ga#8": 0.63}, "direction_of_Be#1's_move": "90° from the c axis", "by_method_cm⁻¹": {"r²SCAN": 916, "HSE06": 911, "PBEsol": 907, "RPBE": 922}, "methods'_range_as_%_of_their_mean": 1.6}, {"r²SCAN_wavenumber_cm⁻¹": 782, "degeneracy": 1, "lies": "5% above the host's phonon bands, but so near them that the longest longitudinal optical waves, which the cell lacks, may reach it", "shares_of_its_kinetic_energy": {"Be#1": 0.29, "N#3": 0.25, "N#2": 0.24}, "moves_for_a_longest_of_1": {"Be#1": "0.85 -0.51 -0.08", "N#2": "-0.69 -0.27 0.05", "N#3": "-0.10 0.74 0.05", "N#4": "0.09 -0.05 0.03", "Fe#5": "-0.04 0.02 0.02", "Ga#6": "0.04 0.04 -0.01", "Ga#7": "-0.01 -0.05 -0.01"}, "changes_of_bonds_with_those_moves": {"Be#1–N#2": 1.11, "Be#1–N#3": 1.15, "Be#1–N#4": -0.88, "Be#1–Fe#5": 0.98, "Be#1–Ga#6": -0.53, "Be#1–Ga#7": -0.49, "Be#1–Ga#8": 0.22}, "direction_of_Be#1's_move": "85° from the c axis", "by_method_cm⁻¹": {"r²SCAN": 782, "HSE06": 788, "PBEsol": 766, "RPBE": 779}, "methods'_range_as_%_of_their_mean": 2.9}, {"r²SCAN_wavenumber_cm⁻¹": 507, "degeneracy": 1, "lies": "in the gap between the host's phonon bands, from 342 to 538 cm⁻¹", "shares_of_its_kinetic_energy": {"N#2": 0.33, "N#3": 0.31, "Be#1": 0.1, "N#4": 0.04}, "moves_for_a_longest_of_1": {"Be#1": "0.21 -0.16 -0.65", "N#2": "-0.23 0.83 0.50", "N#3": "-0.78 -0.27 0.50", "N#4": "0.11 -0.13 -0.30", "Fe#5": "0.05 -0.03 -0.08", "Ga#6": "0.04 -0.08 0.01", "Ga#7": "0.09 0.02 0.02", "Ga#8": "0.02 -0.03 -0.06"}, "changes_of_bonds_with_those_moves": {"Be#1–N#2": -0.16, "Be#1–N#3": -0.15, "Be#1–Fe#5": 0.44, "Be#1–Ga#6": 0.17, "Be#1–Ga#7": 0.23, "Be#1–Ga#8": -0.38}, "by_method_cm⁻¹": {"r²SCAN": 507, "HSE06": 517, "PBEsol": 475, "RPBE": 485}, "methods'_range_as_%_of_their_mean": 8.4}, {"r²SCAN_wavenumber_cm⁻¹": 500, "degeneracy": 1, "lies": "in the gap between the host's phonon bands, from 342 to 538 cm⁻¹", "shares_of_its_kinetic_energy": {"N#3": 0.29, "N#2": 0.26, "N#4": 0.18, "Be#1": 0.12, "Ga#6": 0.03, "Ga#7": 0.02}, "moves_for_a_longest_of_1": {"Be#1": "0.43 0.67 -0.03", "N#2": "0.87 0.03 -0.40", "N#3": "-0.51 0.75 0.43", "N#4": "0.37 0.70 -0.02", "Ga#6": "-0.05 -0.11 0.06", "Ga#7": "-0.05 -0.10 -0.05"}, "changes_of_bonds_with_those_moves": {"Be#1–Ga#6": 0.73, "Be#1–Ga#7": -0.72, "Be#1–Ga#8": 0.49}}, {"r²SCAN_wavenumber_cm⁻¹": 470, "degeneracy": 1, "lies": "in the gap between the host's phonon bands, from 342 to 538 cm⁻¹", "shares_of_its_kinetic_energy": {"Be#1": 0.47, "N#4": 0.23, "N#2": 0.06, "N#3": 0.05, "Ga#7": 0.03, "Ga#6": 0.02, "Ga#8": 0.02}, "moves_for_a_longest_of_1": {"Be#1": "0.08 -0.02 1.00", "N#2": "0.04 0.13 0.25", "N#3": "-0.08 -0.06 0.25", "N#4": "0.38 -0.22 0.36", "Fe#5": "0.05 -0.03 -0.03", "Ga#6": "-0.01 0.07 -0.04", "Ga#7": "-0.07 -0.03 -0.04", "Ga#8": "-0.03 -0.04 -0.05"}, "changes_of_bonds_with_those_moves": {"Be#1–N#4": 0.32, "Be#1–Fe#5": -0.44, "Be#1–Ga#6": -0.48, "Be#1–Ga#7": -0.52, "Be#1–Ga#8": 0.84}, "direction_of_Be#1's_move": "5° from the c axis", "isotopes_in_r²SCAN": [{"change": "¹⁵N in place of ¹⁴N at N#4", "wavenumber_cm⁻¹": 466, "shift_cm⁻¹": -3.7}]}, {"r²SCAN_wavenumber_cm⁻¹": 460, "degeneracy": 1, "lies": "in the gap between the host's phonon bands, from 342 to 538 cm⁻¹", "motion": "It's mostly a motion of other atoms, with under a tenth of its kinetic energy on Be#1.", "shares_of_its_kinetic_energy": {"N#3": 0.4, "N#2": 0.39, "Be#1": 0.05, "Ga#6": 0.04, "Ga#7": 0.04}, "moves_for_a_longest_of_1": {"Be#1": "0.22 0.38 -0.04", "N#2": "0.01 0.94 0.33", "N#3": "0.80 0.48 -0.36", "N#4": "-0.05 -0.08 -0.01", "Fe#5": "-0.04 -0.07 0.00", "Ga#6": "0.05 -0.13 0.03", "Ga#7": "-0.13 -0.02 -0.03", "Ga#8": "-0.01 -0.04 -0.07"}, "changes_of_bonds_with_those_moves": {"Be#1–N#2": -0.14, "Be#1–N#3": 0.14, "Be#1–Ga#6": 0.49, "Be#1–Ga#7": -0.45, "Be#1–Ga#8": 0.32}}, {"r²SCAN_wavenumber_cm⁻¹": 435, "degeneracy": 1, "lies": "in the gap between the host's phonon bands, from 342 to 538 cm⁻¹", "shares_of_its_kinetic_energy": {"N#4": 0.36, "Be#1": 0.25, "N#2": 0.13, "N#3": 0.12, "Fe#5": 0.04}, "moves_for_a_longest_of_1": {"Be#1": "0.66 -0.37 -0.65", "N#2": "0.54 -0.01 -0.21", "N#3": "0.25 -0.44 -0.21", "N#4": "0.83 -0.48 0.10", "Fe#5": "-0.11 0.07 0.08", "Ga#6": "-0.05 0.06 -0.02", "Ga#7": "-0.08 0.01 -0.02"}, "changes_of_bonds_with_those_moves": {"Be#1–N#4": 0.25, "Be#1–Fe#5": 1.13, "Be#1–Ga#6": -0.21, "Be#1–Ga#7": -0.22, "Be#1–Ga#8": -0.27}, "direction_of_Be#1's_move": "50° from the c axis", "isotopes_in_r²SCAN": [{"change": "¹⁵N in place of ¹⁴N at N#4", "wavenumber_cm⁻¹": 430, "shift_cm⁻¹": -5.9}]}], "light_atoms_in_r²SCAN": [{"atom": "Be#1", "neighbours_Å": {"N#2": 1.64, "N#3": 1.643, "N#4": 1.79, "Fe#5": 2.225, "Ga#6": 2.275, "Ga#7": 2.279, "Ga#8": 2.614}, "principal_axes": [{"axis": "-0.51 -0.86 0.00", "force_constant_eV/Å²": 21.7, "own_wavenumber_cm⁻¹": 809, "quartiles_cm⁻¹": [590, 920, 920]}, {"axis": "-0.86 0.51 -0.01", "force_constant_eV/Å²": 12.3, "own_wavenumber_cm⁻¹": 608, "quartiles_cm⁻¹": [510, 570, 780]}, {"axis": "-0.01 0.01 1.00", "force_constant_eV/Å²": 7.62, "own_wavenumber_cm⁻¹": 479, "quartiles_cm⁻¹": [470, 470, 510]}]}], "bonds_by_method_Å": {"mean from Be#1 to N#2 and N#3": {"r²SCAN": 1.642, "HSE06": 1.648, "PBEsol": 1.65, "RPBE": 1.647}}, "host_crystal": {"primitive_cell_Å": ["3.1839 0.0000 0.0000", "-1.5920 2.7574 0.0000", "0.0000 0.0000 5.1846"], "supercell_matrices": {"72 sites": [[-2, 1, 1], [2, -1, 1], [3, 3, 1]]}}, "run_times": ["r²SCAN relaxation, force constants and local modes, in VASP, in the small cell (73 atoms): 23,077 s on 16 vCPUs (AMD EPYC).", "HSE06 relaxation and displacements, in VASP, in the small cell (73 atoms): 14,723 s on 32 vCPUs (AMD EPYC).", "PBEsol relaxation and displacements, in VASP, in the small cell (73 atoms): 1,061 s on 16 vCPUs (Intel Xeon).", "RPBE relaxation and displacements, in VASP, in the small cell (73 atoms): 778 s on 16 vCPUs (AMD EPYC).", "r²SCAN single point at another spin, in VASP, in the small cell, 2 runs (73 atoms): 437 to 565 s each on 16 vCPUs (AMD EPYC)."]}